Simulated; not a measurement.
{"formula": "Sr2ZnAs2", "space_group": "Ibam", "property": "infrared spectrum", "method": {"name": "r²SCAN+rVV10, from the harmonic vibrations at Γ and the Born charges, with the response to a field in r²SCAN", "program": "dft", "known_error": "In our tests of r²SCAN on 200 measured infrared and Raman lines of 41 crystals, half of the frequencies were within 1.6% and nine in ten within 7%, soft ones worst, but no intensity was compared with a measurement."}, "notes": ["By symmetry, the optical modes are 4Ag + 5B1g + 3B2g + 3B3g, seen in Raman spectra alone; 2B1u + 4B2u + 4B3u, seen in infrared spectra alone; and 2Au, seen in neither.", "Only a few kinds of bond are examined in naming a mode's motion, so it may also stretch others.", "The lines are at their harmonic, transverse frequencies. Stability away from Γ wasn't calculated. Intensities are areas, averaged over directions and for a mole of the formula as it's written. A relative one has the largest as 100, and is null where symmetry forbids the line. Brackets give the direction of the field that is absorbed. Only the main shares of the kinetic energy are given."], "caution": "The crystal's structure or ground state is in some doubt; see the notes after the results.", "values": {"infrared_active_lines": 10, "strongest_line_cm-1": 160, "its_intensity_km_per_mol": 345, "total_intensity_km_per_mol": 1383, "highest_polar_longitudinal_frequency_cm-1": 219, "lines": [{"frequency_cm-1": 83, "symmetry": "B3u (∥ a)", "relative_intensity": 0, "raman_active": false, "kinetic_energy": "Sr 74%, Zn 16%"}, {"frequency_cm-1": 85, "symmetry": "B3g", "relative_intensity": null, "raman_active": true, "kinetic_energy": "Sr 88%"}, {"frequency_cm-1": 87, "symmetry": "B1g", "relative_intensity": null, "raman_active": true, "kinetic_energy": "Sr 48%, As 38%"}, {"frequency_cm-1": 93, "symmetry": "B1g", "relative_intensity": null, "raman_active": true, "kinetic_energy": "Sr 50%, As 38%"}, {"frequency_cm-1": 96, "symmetry": "Ag", "relative_intensity": null, "raman_active": true, "kinetic_energy": "Sr 69%, As 31%"}, {"frequency_cm-1": 99, "symmetry": "B2u (∥ b)", "relative_intensity": 8, "raman_active": false, "kinetic_energy": "Sr 81%"}, {"frequency_cm-1": 105, "symmetry": "B2g", "relative_intensity": null, "raman_active": true, "kinetic_energy": "Sr 50%, Zn 44%"}, {"frequency_cm-1": 106, "symmetry": "Au", "relative_intensity": null, "raman_active": false, "kinetic_energy": "Sr 95%"}, {"frequency_cm-1": 109, "symmetry": "B1g", "relative_intensity": null, "raman_active": true, "kinetic_energy": "Sr 57%, As 34%"}, {"frequency_cm-1": 115, "symmetry": "B3g", "relative_intensity": null, "raman_active": true, "kinetic_energy": "As 62%, Zn 37%"}, {"frequency_cm-1": 116, "symmetry": "B1u (∥ c)", "relative_intensity": 63, "raman_active": false, "kinetic_energy": "Sr 55%, As 30%, Zn 15%"}, {"frequency_cm-1": 119, "symmetry": "B2u (∥ b)", "relative_intensity": 2, "raman_active": false, "kinetic_energy": "As 81%, Zn 16%"}, {"frequency_cm-1": 120, "symmetry": "B3u (∥ a)", "relative_intensity": 72, "raman_active": false, "kinetic_energy": "As 66%, Sr 33%"}, {"frequency_cm-1": 122, "symmetry": "Ag", "relative_intensity": null, "raman_active": true, "kinetic_energy": "Sr 69%, As 31%"}, {"frequency_cm-1": 123, "symmetry": "B2g", "relative_intensity": null, "raman_active": true, "kinetic_energy": "As 46%, Sr 38%, Zn 16%"}, {"frequency_cm-1": 138, "symmetry": "Ag", "relative_intensity": null, "raman_active": true, "kinetic_energy": "Sr 58%, As 42%"}, {"frequency_cm-1": 146, "symmetry": "B1g", "relative_intensity": null, "raman_active": true, "kinetic_energy": "As 54%, Sr 36%"}, {"frequency_cm-1": 151, "symmetry": "B2u (∥ b)", "relative_intensity": 71, "raman_active": false, "kinetic_energy": "Sr 62%, As 36%"}, {"frequency_cm-1": 154, "symmetry": "B3u (∥ a)", "relative_intensity": 34, "raman_active": false, "kinetic_energy": "As 62%, Sr 34%"}, {"frequency_cm-1": 160, "symmetry": "B1u (∥ c)", "relative_intensity": 100, "raman_active": false, "kinetic_energy": "Zn 68%, As 32%", "motion": "stretches Zn–As"}, {"frequency_cm-1": 163, "symmetry": "Au", "relative_intensity": null, "raman_active": false, "kinetic_energy": "As 95%"}, {"frequency_cm-1": 173, "symmetry": "B3g", "relative_intensity": null, "raman_active": true, "kinetic_energy": "Zn 52%, As 36%", "motion": "stretches Zn–As"}, {"frequency_cm-1": 175, "symmetry": "B2g", "relative_intensity": null, "raman_active": true, "kinetic_energy": "As 48%, Zn 40%", "motion": "stretches Zn–As"}, {"frequency_cm-1": 187, "symmetry": "Ag", "relative_intensity": null, "raman_active": true, "kinetic_energy": "As 95%", "motion": "stretches Zn–As"}, {"frequency_cm-1": 191, "symmetry": "B3u (∥ a)", "relative_intensity": 16, "raman_active": false, "kinetic_energy": "Zn 63%, As 24%", "motion": "stretches Zn–As"}, {"frequency_cm-1": 194, "symmetry": "B2u (∥ b)", "relative_intensity": 33, "raman_active": false, "kinetic_energy": "Zn 56%, As 34%", "motion": "stretches Zn–As"}, {"frequency_cm-1": 212, "symmetry": "B1g", "relative_intensity": null, "raman_active": true, "kinetic_energy": "Zn 55%, As 36%", "motion": "stretches Zn–As"}]}, "structure": {"cell": {"a": 6.569, "b": 12.768, "c": 6.334}, "sites": [["Sr", "8j", 0.1949, 0.3605, 0], ["Zn", "4a", 0, 0, 0.25], ["As", "8j", 0.2118, 0.1131, 0]], "relaxed_in": "r²SCAN+rVV10", "starting_structure": "a guess, made by putting other elements into another crystal's structure, and relaxing or resizing it with learned potentials"}, "ground_state": {"method": "r²SCAN+rVV10", "program": "dft", "energy_above_hull_meV_per_atom": 0, "magnetic_order": "none"}, "notes_on_the_results": {"notes": ["The Born charges, as means over directions and each element's atoms, are 2.39 for Sr, 1.73 for Zn and −3.25 for As. A line's dipole needn't follow from the mean Born charges, since their principal values run from 1.33 to 2.48 for Zn and from −3.64 to −2.49 for As.", "The remaining notes are on the crystal's structure and ground state.", "At its size, the gap in r²SCAN+rVV10 is typically 20 to 40% too narrow, by our tests, and can be under half the real one."]}, "run_times": {"this_property": ["r²SCAN+rVV10 finite-difference Γ-point phonons with their ground state (10 atoms, 96 k-points): 93 s on 16 vCPUs (Intel Xeon).", "r²SCAN DFPT permittivity and Born charges with their ground state (10 atoms, 96 k-points, further k-points of its own for the field's response): 49 s on 16 vCPUs (AMD EPYC).", "Together these used 38 vCPU-minutes."]}}